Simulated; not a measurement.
{"formula": "Y3MnGaS7", "space_group": "P6_3", "property": "surface energy and band edges", "of": {"face": "(1 1 -2 0)", "termination": "half a plane of S, with Y at 0.89 Å, YS2 at 1.29 Å, half a plane of S at 1.53 Å and Y at 2.79 Å beneath it as cut"}, "method": {"name": "r²SCAN on a slab", "program": "dft"}, "notes": ["The cut isn't flat, but goes round some atoms.", "The slab is bare and stoichiometric. A learned potential (PET-OMat) chose its cut and starting positions, from which r²SCAN relaxed it, with its middle held.", "The remaining notes are on the crystal's structure and ground state.", "r²SCAN can choose the wrong magnetic order, or give one to a crystal that really has none."], "caution": "Some of these results are doubtful; see the notes after them.", "values": {"surface_energy_J_per_m2": null, "ionisation_energy_eV": null, "electron_affinity_eV": null}, "structure": {"cell": {"a": 9.693, "c": 6.147}, "sites": [["Y", "6c", 0.1516, 0.3794, 0], ["Mn", "2a", 0, 0, 0.3211], ["Ga", "2b", "1/3", "2/3", 0.4251], ["S", "2b", "1/3", "2/3", 0.7907], ["S", "6c", 0.0912, 0.5724, 0.2658], ["S", "6c", 0.1044, 0.2425, 0.587]], "relaxed_in": "r²SCAN", "starting_structure": "a guess, made by putting other elements into another crystal's structure, and relaxing or resizing it with learned potentials", "slab": {"atoms": 120, "thickness_A": 24.2, "surface_cell": {"a": 6.15, "b": 16.79, "gamma": 90.0}}}, "ground_state": {"method": "r²SCAN", "program": "dft", "energy_above_hull_meV_per_atom": 12, "magnetic_order": "antiferromagnetic"}, "notes_on_the_results": {"notes": ["More than 3.5 Å below the face, neighbouring atoms move 0.6 Å against each other as the slab relaxes, so it may no longer be a piece of this crystal. So its figures are unreliable, and none is given as a value.", "The cut breaks 13.6 Y–S (2.79 to 2.99 Å) and 3.9 Mn–S (2.50 to 2.62 Å) bonds per nm², besides 3.9 Y–Mn (3.39 Å) contacts, for the two new faces together.", "The remaining notes are on the crystal's structure and ground state.", "Without a U, the gap in r²SCAN of a compound with moments on an open d shell can be several times too narrow."], "on_the_method": {"known_error": "None applies, since it gives no value."}}, "run_times": {"this_property": ["The learned potential PET-OMat, first guess at the structure, which DFT may not use (24 atoms): 10 s on 4 vCPUs (AMD EPYC).", "The learned potential PET-OMat, screening and relaxations of candidate slabs, 6 runs: from 57 s (at most 96 atoms, 1 face) to 8.2 min (at most 96 atoms, 12 faces) on 16 vCPUs (AMD EPYC), summing to 20 min.", "r²SCAN single point, 21 runs (spin-polarised): from 18 s (24 atoms, 36 k-points) to 15 min (120 atoms, 6 k-points, cell with vacuum) on 16 vCPUs (Intel Xeon), summing to 66 min.", "r²SCAN single point, 2 runs (120 atoms, 30 k-points, spin-polarised, cell with vacuum): 14 to 15 min each on 32 vCPUs (Intel Xeon).", "r²SCAN relaxation in a fixed cell, 6 runs (spin-polarised, cell with vacuum): from 69 s (48 atoms, 6 k-points, 5 steps) to 8.4 min (120 atoms, 8 k-points, 6 steps) on 16 vCPUs (Intel Xeon), summing to 24 min.", "r²SCAN single point with band energies, 4 runs (spin-polarised): from 21 s (24 atoms, 36 k-points, bands at 1 k-point) to 24 min (120 atoms, 10 k-points, bands at 17 k-points, cell with vacuum) on 16 vCPUs (Intel Xeon), summing to 41 min.", "HSE06 single point with band energies (24 atoms, 36 k-points, bands at 3 k-points, spin-polarised): 5.2 min on 16 vCPUs (Intel Xeon).", "HSE06 single point, 2 runs (spin-polarised, cell with vacuum): 3.6 min (48 atoms, 4 k-points) and 4.9 min (72 atoms, 2 k-points) on 16 vCPUs (Intel Xeon).", "Together these used 60 vCPU-hours.", "These runs were for 7 cuts of its faces together."]}}